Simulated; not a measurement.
{"property": "local vibrational modes of a defect", "host": "monoclinic ZrO₂", "formula": "ZrO2", "defect": "a vacancy of O paired with an interstitial H", "symbol": "v_O–H_i", "charge": "-1", "space_group_of_the_host": "P2_1/c", "series": ["Local modes of an interstitial H paired with another defect, in monoclinic ZrO₂", "Local modes of v_O–H_i in monoclinic ZrO₂, by charge", "Local modes of v_O–H_i(-1) across hosts"], "method": "Every value is calculated by DFT, and not measured, in the plane-wave PAW program VASP 6.6.1, and is in the meta-GGA r²SCAN unless it's under another method's name. The cell has 144 sites, on the lattice of r²SCAN in our DFT code, with one mean-value k-point, a cutoff of 500 eV and the PAW files H_GW, O_GW_new and Zr_sv_GW. Its charge has a uniform background, and its forces no correction for that. Each run began with a rough one in PBEsol, from neutral atoms, whose mismatch in charge can set off a BRMIX warning there. The form and spin that it starts from were the lowest at this charge in HSE06, in a search of many sites, shapes and spins in our DFT code, on an earlier build, in which this charge is stable for some Fermi levels. That leaves out states whose carrier spreads into the host's bands. Such a search misses a lower form in about 4% of cases. r²SCAN relaxed that start, and moved the light atom (H#1) by ±0.02 Å along three axes. The other force constants began as the perfect supercell's in r²SCAN, with guessed springs for new bonds. Those that a local mode needs were then calculated, by further moves along it, until at least 95% of it lay along calculated moves. That analysis is by our own code. To compare methods, r²SCAN, the screened hybrid HSE06 and the GGAs PBEsol and RPBE were each set to relax the defect in a cell of 72 sites with one k-point, and to move it there along the highest of those modes, up to three (only the highest of a degenerate set), allowing for a small change in their shape. All keep that one lattice. Each method's own would change its values. There is no dispersion term, spin–orbit coupling, temperature or zero-point expansion of the lattice.", "lab_check": "For modes of H, r²SCAN passed a check against 43 measured lines, mostly stretches, in Si, Ge, III–V and II–VI compounds and oxides. Taking the anharmonic fundamental where one is given, it was 3.3% off on average and 12% at worst, and its changes between defects in one host were 15% off, with the right sign in all 61 that were over 3%. Ten of those stretches have only a harmonic value, which was 5% too high on average. With the same anharmonic shifts, HSE06 was about 4% off (mostly too high), PBEsol 6% (mostly too low) and RPBE 3%. Over both H and heavier atoms, 45 isotope shifts were 4.6% off. Most of the measured lines were read in abstracts, reviews and tables, and no mode in a gap of the host's bands was among them.", "known_error": "Most defects' modes in such crystals differ by under 3% between this cell and a smaller one. But among those for which the smaller was given up, as here, they differed by up to 15%, and no cell larger than this one was tried. Harder PAW files at 950 eV changed 115 defects' modes by 0.5% on average and 7% at most. Moving every atom changed three defects' by at most 0.2%. A mode near a band's edge can count as local in one cell and not in another, and one can be missed if it's weakly localised, above all in a gap, or if it lies mostly on a displaced neighbour. Under 1,000 cm⁻¹ HSE06's values, which come from its forces, are now and then rough. ", "definitions": "A local mode here lies outside the perfect crystal's phonon bands (over 1% above their top, or in a gap and 2.5% clear of them), and has at least 30% of its kinetic energy on the light atoms and their neighbours. The defect's other atoms may have modes of their own, which are given apart, and only where they were calculated and lie over 2% above the bands. The point group is that of the atoms within about 3 Å of the defect, to 0.05 Å. Modes that it makes degenerate are given as one, at their mean, since the cell's shape and its k-points can split them, and can lower the point group too. Wavenumbers are harmonic unless they're called anharmonic, and are for each element's commonest isotope. Whether a mode shows in infrared absorption or Raman scattering isn't calculated. A light atom's force constants and own wavenumbers are with every other atom held, along its three principal axes, and aren't lines of a spectrum. Its quartiles are those of the wavenumbers among which its kinetic energy along that axis is shared once all atoms move. Inside the host's bands these are rough, since they rest mostly on the perfect crystal's force constants, and are no sharp lines. A small v is a vacancy.", "notes": ["In the search this charge was stable over less than 0.15 eV of Fermi levels in HSE06 and not stable in r²SCAN, so it may not occur in equilibrium.", "In the search r²SCAN preferred a somewhat different structure, so in r²SCAN this one may be metastable.", "A smaller cell, of 72 sites, was tried first and given up. A light atom's bond came out 1.7% off the search's.", "HSE06 has no values, as by our test it relaxed to another structure, or put the unpaired electrons elsewhere.", "RPBE has no values, as by our test it relaxed to another structure, or put the unpaired electrons elsewhere."], "structure_in_r²SCAN": {"shape": "One H lies between the sites, with 2 Zr at 1.99 to 2.14 Å and 2 O at 2.32 to 2.33 Å. A 4-fold site of O is empty, 1.28 Å from the H.", "point_group": "C1", "atoms_Å": {"H#1": "0.000 0.000 0.000", "Zr#2": "0.203 -0.607 -1.884", "Zr#3": "1.881 -0.208 1.005", "O#4": "1.431 -1.793 -0.369", "O#5": "0.368 0.941 2.094", "Zr#6": "-0.322 2.385 0.691"}, "largest_force_left_eV/Å": 0.008}, "electrons_in_r²SCAN": {"net_spin_μB": 0, "least_gap_within_one_spin_at_the_k_point_eV": 1.19, "energies_of_other_net_spins_above_it_unrelaxed_with_72_sites_and_one_k_point_eV": {"2 μB": 0.84}}, "top_of_the_host's_phonon_bands_in_r²SCAN": "806 cm⁻¹, from the force constants of a perfect cell of 144 sites. Those lack the long-range field of the longest longitudinal optical waves, which may lie higher, or in a gap. Without that field a gap among the optical bands can also close, and a mode in it then isn't listed.", "local_modes": [{"r²SCAN_wavenumber_cm⁻¹": 1447, "degeneracy": 1, "lies": "79% above the host's phonon bands", "shares_of_its_kinetic_energy": {"H#1": 0.98}, "moves_for_a_longest_of_1": {"H#1": "-0.24 0.35 0.91"}, "changes_of_bonds_with_those_moves": {"H#1–Zr#2": 0.99, "H#1–Zr#3": -0.18, "H#1–O#4": 0.57, "H#1–O#5": -0.94, "H#1–Zr#6": -0.61}, "isotopes_in_r²SCAN": [{"change": "D in place of H at H#1", "wavenumber_cm⁻¹": 1032, "shift_cm⁻¹": -414.3, "ratio_of_H's_to_D's": 1.401}], "by_method_with_72_sites_and_one_k_point_cm⁻¹": {"r²SCAN": 1444, "PBEsol": 1383}, "methods'_range_as_%_of_their_mean": 4.3}, {"r²SCAN_wavenumber_cm⁻¹": 1078, "degeneracy": 1, "lies": "34% above the host's phonon bands", "shares_of_its_kinetic_energy": {"H#1": 0.94, "O#4": 0.03}, "moves_for_a_longest_of_1": {"H#1": "-0.92 0.22 -0.32"}, "changes_of_bonds_with_those_moves": {"H#1–Zr#2": -0.15, "H#1–Zr#3": 0.98, "H#1–O#4": 0.72, "H#1–O#5": 0.36, "H#1–Zr#6": -0.23}, "isotopes_in_r²SCAN": [{"change": "D in place of H at H#1", "no_value": "It then mixes with other modes, or no longer counts as local."}, {"change": "¹⁸O in place of ¹⁶O at O#4", "wavenumber_cm⁻¹": 1077, "shift_cm⁻¹": -1.9}], "by_method_with_72_sites_and_one_k_point_cm⁻¹": {"r²SCAN": 1070, "PBEsol": 1058}, "methods'_range_as_%_of_their_mean": 1.1}], "light_atoms_in_r²SCAN": [{"atom": "H#1", "neighbours_Å": {"Zr#2": 1.99, "Zr#3": 2.143, "O#4": 2.324, "O#5": 2.325, "Zr#6": 2.504}, "principal_axes": [{"axis": "-0.24 0.35 0.91", "force_constant_eV/Å²": 7.65, "own_wavenumber_cm⁻¹": 1436, "quartiles_cm⁻¹": [1450, 1450, 1450]}, {"axis": "0.93 -0.19 0.32", "force_constant_eV/Å²": 4.13, "own_wavenumber_cm⁻¹": 1056, "quartiles_cm⁻¹": [1080, 1080, 1080]}, {"axis": "0.28 0.92 -0.27", "force_constant_eV/Å²": 1.35, "own_wavenumber_cm⁻¹": 602, "quartiles_cm⁻¹": [490, 650, 690]}], "harmonic_zero_point_energy_saved_by_D_meV": 55}], "bonds_by_method_with_72_sites_and_one_k_point_Å": {"H#1–Zr#2": {"r²SCAN": 1.99, "PBEsol": 2.023}}, "host_crystal": {"primitive_cell_Å": ["5.1534 0.0000 -0.0098", "0.0000 5.2249 0.0000", "-0.8617 0.0000 5.2606"], "supercell_matrices": {"144 sites": [[-1, -2, -1], [1, -2, 1], [-2, 1, 1]], "72 sites": [[-1, 1, 1], [-1, -1, 1], [1, 0, 2]]}}, "run_times": ["r²SCAN relaxation, force constants and local modes, in VASP, in the small cell (72 atoms): 1,704 s on 16 vCPUs (AMD EPYC).", "r²SCAN relaxation, force constants and local modes, in VASP, in the main cell (144 atoms): 5,811 s on 16 vCPUs (AMD EPYC).", "r²SCAN relaxation and displacements, in VASP, in the small cell (72 atoms): 1,041 s on 16 vCPUs (Intel Xeon).", "HSE06 relaxation and displacements, in VASP, in the small cell (72 atoms): 2,754 s on 32 vCPUs (Intel Xeon).", "PBEsol relaxation and displacements, in VASP, in the small cell (72 atoms): 650 s on 16 vCPUs (Intel Xeon).", "RPBE relaxation and displacements, in VASP, in the small cell (72 atoms): 624 s on 16 vCPUs (AMD EPYC).", "r²SCAN single point at another spin, in VASP, in the small cell (72 atoms): 295 s on 16 vCPUs (AMD EPYC)."]}